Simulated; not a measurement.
{"reaction": "HfCp2Cl2 + SiH(OSiH3)3 → HfHCp2Cl + SiCl(OSiH3)3", "site": "SiH(OSiH3)3 stands for a hydride. The surface is silica.", "what": "Exchange. It breaks Hf–Cl and Si–H, and makes Hf–H and Si–Cl.", "abbreviations": {"Cp": "cyclopentadienyl, C5H5"}, "about": "In area-selective deposition, unwanted growth often starts at a few sites or flaws of the surface that should stay bare. This is one first reaction at such a site, of a precursor, a fragment of one, an inhibitor, a co-reactant or a by-product. The second reactant is a small molecule that stands for one site of a surface, and its other groups only cap the bonds that would go on into the solid. It's free in the gas, so it lacks the solid's stiffness, crowding and neighbouring sites, and a cap that bends round and binds can set a value or a trend. Each molecule is taken as a monomer, though some dimerise, as many of Al's do. The entropies and rates are those of two free molecules, so they don't give a chance of sticking to a surface. The reaction was listed by rule, so the same pair may react faster in another way, and its molecules may never have been made. A complex may be held by a cap, and needn't be the lowest. Formulas show which atoms were joined at the start, and no multiple bonds.", "method": {"program": "PySCF 2.15.1, in Gaussian basis sets with density fitting. Elements beyond Kr have scalar-relativistic core potentials, and lighter ones no relativity.", "search": "The learned potential OrbMol-v2 searched each molecule's shapes, conformers and spins. It sought the path from random guesses with the bonds half made, and by drawing the free molecules together, and followed each saddle down on both sides. Isomers of one complex are taken to interconvert freely.", "structures": "The lowest few forms of each molecule and the lowest path's saddles were relaxed in ωB97X-D3(BJ), in def2-TZVP with def2-SVP on C and H. So were that path's intermediates, and the reactants' complex and the deepest one where the potential binds them by over 34 kJ/mol, in one whole spin. That functional also gave the harmonic vibrations (by finite differences), the dipoles, the Mayer bond orders and the Hirshfeld charges, whose free atoms are spherical, spin-restricted Hartree–Fock ones.", "energies": "Single points on those structures in def2-TZVPD, with no counterpoise correction. ωB97M-V is the main method, and each molecule has the spin that is lowest in it. Open shells are unrestricted, and so is a singlet saddle, pair's complex or molecule with a partly filled d shell, where ωB97X-D3(BJ) finds that lower. Those states were tested for stability only in that functional, from which the others start. The d⁰ molecules of Cr, Ru and Os were tested too, unless a doubt says otherwise, but are taken as open shells only where all four functionals prefer that by 8 kJ/mol or more, since exact exchange favours it. Other singlet molecules are restricted and untested. r²SCAN has no exact exchange, and usually puts barriers too low. Spin–orbit coupling is left out, but for the levels of free O, OH and halogen atoms, which are from separate first-order PBE0 runs in our DFT code.", "thermal_terms": "Ideal gases at 1 bar, of rigid rotors with unscaled harmonic vibrations, each in one conformer. The entropy of modes under about 100 cm⁻¹ is damped by Grimme's formula. All the methods share these terms.", "rates": "Transition-state theory from the free reactants over each saddle, with Eckart's tunnelling. That is in series with their meeting, as hard spheres 5 Å across, and with the products' parting, by detailed balance with such a meeting (or for a single product, with its falling apart at kT/h). They're forward rates, in the limit of high pressure, with any complex in a steady state. An error of 10 kJ/mol changes one eightfold at 300 °C. The shared entropies' error can be tenfold too, and isn't in the spread."}, "known_errors": ["Against measurements on small molecules, ωB97M-V missed three of our five marks. Its reaction enthalpies are off by 7 kJ/mol on average (8%) in 27 cases with no transition metal, which passed, and by 20 (24%) in 14 with one, which missed. Its 16 rates of abstraction are off threefold on average, which passed. Its 12 other rates are off twentyfold, and their changes between like cases by 106%, which missed. The worst are its only two of transition metals: Ti(NMe2)4 with NH3 is ten million times too slow, for no known reason, and Fe(CO)4 with H2, which changes spin, 20,000 times too fast. Its 20 activation energies are off by 7 kJ/mol (42%), which missed. In that order CCSD(T), which lacks that Ti case, is off by 6%, 16%, elevenfold, eightfold and 21%. Four more cases have no calculated rate. Nearly all the rates are of silanes and germanes, and none is of Mo, W, Ru, Rh or Ir, nor of an exchange between centres, a silylation, an addition to an oxo or a transfer of O.", "In 47 random cases with a rate, most of them small, a separate search from other random starts gave one over ten times higher in 1 (2%), by 300,000 times, and over ten times lower in 2.", "DFT refines only the potential's lowest saddle for a stage, unless that fails. ", "No site's model was checked against a measurement on a surface. So a small difference between two sites may be chance."], "molecules": {"HfCp2Cl2": {"spin": "singlet", "reacting_bonds": ["Hf–Cl 2.41 Å, order 1.03"], "charges_e": ["Hf +0.51"], "dipole_D": 4.73, "symmetry_number": 2}, "SiH(OSiH3)3": {"spin": "singlet", "reacting_bonds": ["Si–H 1.47 Å, order 0.97"], "charges_e": ["Si +0.56"], "dipole_D": 0.9, "symmetry_number": 3}, "HfHCp2Cl": {"spin": "singlet", "reacting_bonds": ["Hf–H 1.83 Å, order 0.95"], "charges_e": ["Hf +0.45"], "dipole_D": 3.69, "symmetry_number": 1}, "SiCl(OSiH3)3": {"spin": "singlet", "reacting_bonds": ["Si–Cl 2.06 Å, order 1.12"], "charges_e": ["Si +0.57"], "dipole_D": 0.12, "symmetry_number": 3}}, "reaction_enthalpy_at_298_K_kJ_mol": {"ωB97M-V": 64.1, "PW6B95-D3(BJ)": 70.8, "PBE0-D3(BJ)": 64.3, "r²SCAN-D4": 63.4, "range": "7.4 kJ/mol, 11% of their mean size", "signs": "agree"}, "of_which_zero_point_kJ_mol": -5.3, "reaction_entropy_at_298_K_J_mol_K": 20.2, "ωB97M-V_reaction_free_energy_at_1_bar_kJ_mol": {"100 °C": 57.1, "200 °C": 55.9, "300 °C": 54.7, "400 °C": 53.7}, "paths": [{"whole_spin": "singlet", "tries": 248, "path": "The lowest found. A lower one may exist.", "stages": [{"saddle_between": "an intermediate with both the old and the new bonds and the products' complex, by descents in DFT", "imaginary_mode_cm-1": "77i", "enthalpy_over_the_free_reactants_at_298_K_kJ_mol": {"ωB97M-V": 80.1, "PW6B95-D3(BJ)": 75.1, "PBE0-D3(BJ)": 77.0, "r²SCAN-D4": 85.2, "range": "10.1 kJ/mol, 13% of their mean size", "signs": "agree"}, "of_which_zero_point_kJ_mol": 2.3, "entropy_at_298_K_J_mol_K": -208.0, "parting": ["Hf–Cl 2.80 Å, order 0.31", "Si–H 2.17 Å, order 0.17"], "forming": ["Hf–H 1.86 Å, order 0.72", "Si–Cl 2.07 Å, order 1.03"], "charge_on_the_first_reactants_atoms_e": 0.11, "structure_Å": "Hf 0.00 0.00 0.00; C -1.20 -0.72 -2.06; H -2.08 -1.36 -1.97; C -1.20 0.69 -2.06; H -2.07 1.34 -1.94; C 0.14 1.13 -2.22; H 0.47 2.17 -2.23; C 0.96 -0.01 -2.31; H 2.05 -0.01 -2.42; C 0.14 -1.16 -2.20; H 0.48 -2.20 -2.22; C -0.20 -0.79 2.36; H 0.46 -0.36 3.12; C 0.07 -1.95 1.58; H 0.97 -2.55 1.63; C -1.02 -2.14 0.70; H -1.12 -2.94 -0.03; C -1.98 -1.11 0.96; H -2.95 -0.99 0.47; C -1.48 -0.31 2.01; H -1.97 0.57 2.42; Cl -0.72 2.30 0.63; Cl 2.28 1.50 0.63; Si 3.64 -2.42 -1.11; H 4.93 -3.11 -1.33; H 2.95 -2.27 -2.41; H 2.80 -3.22 -0.19; O 3.98 -0.94 -0.48; Si 3.51 -0.15 0.86; H 1.64 -0.89 0.06; O 3.05 -1.10 2.09; Si 3.55 -1.14 3.66; H 2.73 -2.18 4.34; H 4.98 -1.50 3.75; H 3.31 0.17 4.30; O 4.87 0.59 1.38; Si 6.44 0.54 0.89; H 7.24 1.31 1.87; H 6.58 1.14 -0.46; H 6.92 -0.87 0.85"}], "lowest_complexes_found": [{"what": "the reactants' complex", "enthalpy_over_the_free_reactants_at_298_K_kJ_mol": {"ωB97M-V": -29.8, "PW6B95-D3(BJ)": -33.8, "PBE0-D3(BJ)": -27.7, "r²SCAN-D4": -23.0, "range": "10.8 kJ/mol, 38% of their mean size", "signs": "agree"}, "entropy_at_298_K_J_mol_K": -176.8, "parting": ["Hf–Cl 2.42 Å, order 0.91", "Si–H 1.47 Å, order 0.95"], "forming": ["Hf–H 3.71 Å, order 0.00", "Si–Cl 3.47 Å, order 0.04"], "charge_on_the_first_reactants_atoms_e": 0.12}]}], "rates": {"°C": [100, 200, 300, 400], "log10_rate_constant_cm3_per_molecule_and_s": {"ωB97M-V": [-28.6, -26.0, -24.4, -23.2], "PW6B95-D3(BJ)": [-27.9, -25.5, -23.9, -22.8], "PBE0-D3(BJ)": [-28.1, -25.7, -24.1, -23.0], "r²SCAN-D4": [-29.3, -26.6, -24.8, -23.6], "range": [1.4, 1.1, 0.9, 0.8]}, "ωB97M-V_log10_chance_per_collision": [-18.9, -16.4, -14.8, -13.6], "ωB97M-V_limited_at_300_°C_by": "a saddle", "ωB97M-V_tunnelling_factor_at_the_highest_saddle": [1.0, 1.0, 1.0, 1.0]}, "doubts": ["Some of these results are doubtful; see the notes after them."], "notes_on_the_results": {"doubts": ["In DFT the singlet path stops at an intermediate, and the rest of the way wasn't followed, so a higher saddle may have been missed."]}, "run_times": ["search over shapes, conformers and spins, with the learned potential OrbMol-v2, 4 runs (17 to 23 atoms): 50 to 182 s each on 4 vCPUs (AMD EPYC, Intel Xeon).", "ωB97X-D3(BJ) relaxations and vibrations, and single points in four functionals, in PySCF, 2 runs (17 to 23 atoms): 846 to 2,091 s each on 16 vCPUs (AMD EPYC).", "ωB97X-D3(BJ) relaxations and vibrations, and single points in four functionals, in PySCF, 2 runs (17 to 23 atoms): 1,118 to 2,888 s each on 8 vCPUs (AMD EPYC, Intel Xeon).", "search for a reaction's path, with the learned potential OrbMol-v2, 2 runs (40 atoms): 2,200 to 2,474 s each on 16 vCPUs (Intel Xeon).", "ωB97X-D3(BJ) saddle search and vibrations, and single points in four functionals, in PySCF (40 atoms): 35,159 s on 32 vCPUs (Intel Xeon).", "ωB97X-D3(BJ) relaxation of a complex, its vibrations, and single points in four functionals, in PySCF (40 atoms): 18,689 s on 32 vCPUs (AMD EPYC)."]}